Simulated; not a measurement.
{"formula": "CrRh3Zn2", "space_group": "Cmmm", "property": "magnetocrystalline anisotropy and orbital moments", "method": {"name": "r²SCAN with spin–orbit coupling, in the projected form, by second variation, summed by tetrahedra", "program": "dft", "known_error": "On 20 ferromagnetic metals in our tests, given their measured structures and orders, it had the measured easy direction for 16 and the anisotropy constant within a factor of two for 10, but another order can reverse its sign. r²SCAN has no unique form for spins that can tilt. On 60 random magnets with small cells, in the DFT code but with smearing, older PAW data and coarser k-meshes, the spin–orbit part in its multicollinear form, which we trust less, differed from the projected form's by a median of 21%, and had the other sign for 6. In the projected form, second variation came within 10% of self-consistent runs for 56 of the 58 of those that had both."}, "notes": ["The anisotropy is for 0 K, and includes the dipolar energy. We haven't tested the orbital moments against measurements.", "An element's sites are numbered as they come in the structure.", "The remaining notes are on the crystal's structure and ground state.", "r²SCAN can give a metal moments that are too large, or that the real one lacks, and can choose the wrong order."], "structure": {"cell": {"a": 4.219, "b": 12.65, "c": 5.997}, "sites": [["Cr", "4i", 0, 0.1648, 0], ["Rh", "4k", 0, 0, 0.2494], ["Rh", "8n", 0, 0.3321, 0.2475], ["Zn", "2b", 0.5, 0, 0], ["Zn", "2c", 0.5, 0, 0.5], ["Zn", "4j", 0, 0.167, 0.5]], "relaxed_in": "r²SCAN", "starting_structure": "a guess, made by putting other elements into another crystal's structure, and relaxing or resizing it with learned potentials"}, "values": {"anisotropy_constant_MJ_per_m3": 0.5, "anisotropy_energy_meV_per_magnetic_atom": 0.25, "easy_axis": "a", "hard_axis": "b", "direction_is_clear_of_the_k_point_error": true, "orbital_moments_μB": {"spins along a": {"Cr": 0.0, "Rh2": 0.001}, "spins along c": {"Cr": 0.005, "Rh2": 0.003}}}, "ground_state": {"method": "r²SCAN", "program": "dft", "energy_above_hull_meV_per_atom": 0, "magnetic_order": "antiferromagnetic"}, "notes_on_the_results": {"notes": ["In the calculated order, spins are opposed in all of the Cr–Cr pairs at 3.02 Å and in all at 4.17 Å. The real crystal's pattern can be another.", "Spin–orbit coupling is added to the collinear state by second variation. In r²SCAN the spin moments within atomic spheres are Cr ±2.50, Rh2 ±0.04 μB.", "The easiest direction is a. Spins along c cost 0.248 meV per magnetic atom more, and along b, the hardest, 0.333. The barrier between the first two is K = 0.50 MJ/m³, to within about 0.02 from the k-points and how they are summed.", "In meV per magnetic atom, the energy along c less that along a is made of +0.268 from spin–orbit coupling in second variation with smearing, −0.010 from removing the smearing and −0.011 from the dipolar fields between the atoms (without a sample's shape). Half the change in each element's spin–orbit energy is Cr +0.027, Rh +0.238, Zn −0.015. That splits what two elements cause together equally between them, and would add up to the first part if second order were exact.", "Orbital moments are means over a site's atoms, projected on orthogonalised (Löwdin) atomic orbitals, in second variation, and positive where parallel to the atom's spin.", "The dipolar part is summed over the spin density of the run without spin–orbit coupling. It leaves out each atom's field on itself, taking an atom to be all the points that lie nearest to it.", "In its projected form, r²SCAN sees the spin density only along the direction that is being tested, so a tilt of the spins away from that direction has no exchange field.", "The finest k-mesh has 8,100 points. The directions' energies are summed on it by tetrahedra, which have no smearing but converge more slowly with the k-mesh. The density, the spin and orbital moments and the elements' shares have a Gaussian smearing of 0.1 eV. The PAW data and the cutoff, of 528 eV, are the defaults of the DFT code."]}, "run_times": {"this_property": ["r²SCAN single point (12 atoms, 300 k-points, spin-polarised): 23 s on 8 vCPUs (Intel Xeon).", "NumPy and SciPy, dipolar sum over the spin density: 4 s on 8 vCPUs (Intel Xeon).", "r²SCAN single point with force-theorem magnetic anisotropy, continued from the converged state, 2 runs (12 atoms, 300 k-points, spin-polarised): 4.2 min (2,400-point k-mesh for the non-self-consistent bands) and 9.1 min (8,100-point k-mesh for the non-self-consistent bands) on 8 vCPUs (Intel Xeon).", "Together these used 1.8 vCPU-hours."]}}